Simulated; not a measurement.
{"subject": "Segregation of Bi to the Σ3 (110) twist boundary of Mo (bcc)", "series": ["Guests at the Σ3 (110) twist boundary of Mo (bcc), in which the guest changes", "Bi at the grain boundaries of Mo (bcc), in which the boundary changes", "Bi at the Σ3 (110) twist boundary of bcc metals, in which the host changes"], "method": "Plane-wave PAW r²SCAN, at a cutoff of 450 eV, with no spin–orbit coupling, zero-point energy or entropy. The periodic cell has 156 sites and one guest for every 0.84 nm² of the boundary, 9.5 Å from its images. Its size is fixed, and its second boundary, whose atoms are held, is 15.6 Å away. The learned potential PET-MAD proposed forms at the boundary from 27 starts. r²SCAN relaxed 7 of those forms, mostly the likeliest to be lowest. The perfect crystal, in a cell of 128 sites, was searched likewise. The starts had the guest both on sites and in holes, and an atom that it replaces goes to the perfect crystal. The boundary has more symmetry than the whole cell, so some of the forms that were relaxed may be near copies. Only the lowest of any that match is listed. A guest beside a vacancy wasn't tried, and a large one may lie lower there. Relaxations ran to 0.015 eV/Å, looser than the program's default, on 4 k-points with a Gaussian smearing of 0.25 eV. Each energy is a single point on 23 k-points, at a smearing of 0.15 eV, with a search for lower electronic states, extrapolated to no smearing. In those the program solves a few k-points and interpolates to the rest, which isn't its default, and the search's trials take a coarser mesh. The other cells' meshes are about as dense. The other methods are such single points on r²SCAN's lowest structures, scaled to their own volume of Mo: PBEsol (300 eV, lengths × 0.9932) and RPBE (300 eV, lengths × 1.008). Neighbours are an element's atoms up to 1.25 times as far as its nearest. A segregation energy is a form's energy less that of the guest's lowest form in the perfect crystal, so a negative one means that the boundary binds it. Whether the guest would dissolve or precipitate isn't tested.", "known_errors": "In our tests on 14 cases in metals, twice the area moved the lowest segregation energy by 0.04 eV on average (6% of the mean size, and at most 0.20 eV), and the change in the work of separation by 0.05 eV on average (5% of the mean size, and at most 0.39 eV). Harder searches on other potentials found a form over 0.05 eV lower, in the bulk or at the boundary, in none of 40 random cases, and on the faces in 1 of 40.", "lab_check": "This sort missed its lab check, of segregation energies in metals. Differences between guests' enthalpies in one metal were off by 0.43 eV, or 139% of their measured size. The median of three of our higher-energy boundaries stood for a polycrystal. Ours is the lowest site's energy at 0 K, while a measurement is made hot, and averages over many sites.", "clean_boundary": {"method": "r²SCAN", "crystal": "bcc", "sigma": 3, "disorientation_deg": 60.0, "energy_J_m2": 0.673, "excess_volume_A": 0.07, "work_of_separation_J_m2": 5.39, "roomiest_hole_radius_A": 1.93, "roomiest_hole_radius_in_the_bulk_A": 1.76, "repeat_in_coincidence_cells": 1, "found_by": "A search of 2,604 trials on interatomic potentials, ranked by the learned PET-MAD, varied the grains' slide, the boundary's number of atoms and its repeat, at the crystal's composition. r²SCAN relaxed the lowest candidates, and this is the lowest of those that ended soundly, or the simplest that ties with it."}, "in_the_perfect_crystal": [{"form": "in place of Mo", "r²SCAN": {"site_without_the_guest": {"neighbours": "14 Mo at a mean 2.91 Å", "Voronoi_volume_A3": 15.6}, "guest_to_neighbours_A": {"Mo": [2.82, 2.82, 2.82, 2.82, 2.82, 2.82, 2.82, 2.82, 3.16, 3.16, 3.16, 3.16, 3.16, 3.16]}, "guest_Voronoi_volume_A3": 16.9, "largest_move_of_the_host_A": 0.09, "guest_Bader_charge_e": -0.39}}], "at_the_boundary": [{"form": "in place of Mo, 1.2 Å from the plane", "r²SCAN": {"site_without_the_guest": {"neighbours": "13 Mo at a mean 2.89 Å", "Voronoi_volume_A3": 15.8}, "guest_to_neighbours_A": {"Mo": [2.76, 2.8, 2.81, 2.82, 2.84, 2.85, 2.86, 2.88, 3.13, 3.14, 3.15, 3.18, 3.2]}, "guest_Voronoi_volume_A3": 17.2, "largest_move_of_the_host_A": 0.13, "guest_Bader_charge_e": -0.38, "segregation_energy_eV": -0.32}}, {"form": "in place of Mo, 1.1 Å from the plane (the roomiest site)", "r²SCAN": {"site_without_the_guest": {"neighbours": "14 Mo at a mean 2.93 Å", "Voronoi_volume_A3": 16.1}, "guest_to_neighbours_A": {"Mo": [2.82, 2.82, 2.82, 2.82, 2.84, 2.85, 2.86, 2.87, 3.16, 3.17, 3.18, 3.21, 3.23, 3.25]}, "guest_Voronoi_volume_A3": 17.3, "largest_move_of_the_host_A": 0.1, "guest_Bader_charge_e": -0.38, "segregation_energy_eV": -0.24}}, {"form": "in place of Mo, 3.4 Å from the plane (the tightest site)", "r²SCAN": {"site_without_the_guest": {"neighbours": "14 Mo at a mean 2.90 Å", "Voronoi_volume_A3": 15.5}, "guest_to_neighbours_A": {"Mo": [2.81, 2.81, 2.81, 2.81, 2.82, 2.82, 2.83, 2.83, 3.11, 3.11, 3.16, 3.17, 3.17, 3.17]}, "guest_Voronoi_volume_A3": 16.8, "largest_move_of_the_host_A": 0.12, "guest_Bader_charge_e": -0.37, "segregation_energy_eV": 0.11}}], "lowest_form": {"segregation_energy_eV": {"r²SCAN": -0.32, "PBEsol": -0.29, "RPBE": -0.31}, "agreement": "The methods agree on the sign. In r²SCAN, PBEsol and RPBE the boundary binds the guest. They span 0.03 eV, or 9% of the largest."}, "cohesion": {"method": "The cell is parted at the weakest cut that was found for the clean boundary (others may be as weak) by 13 Å of vacuum, with a dipole correction, and relaxed. The change in the work of separation is the guest's energy on the faces less that in its lowest form at the boundary (Rice and Wang's measure), so a positive one strengthens it and a negative one embrittles it. This is ideal brittle parting, with no plasticity, and it matters only as far as the guest gathers there. r²SCAN relaxed 2 of the potential's forms on the faces.", "lab_check": "This sort passed its lab check, of the sign of a guest's effect on cohesion in metals. Most of those measurements are loose, and the size of the change is unchecked.", "with_the_guest_in_its_lowest_form_on_or_just_under_either_face": {"form": "added, 2.3 Å beyond the outermost plane of a face", "r²SCAN": {"guest_to_neighbours_A": {"Mo": [2.8, 2.8, 3.12, 3.13]}, "largest_move_of_the_host_A": 0.1, "guest_Bader_charge_e": -0.3, "change_in_work_function_eV": -0.03, "segregation_energy_eV": -4.16}, "change_in_work_of_separation_eV_per_guest": {"r²SCAN": -3.83, "PBEsol": -3.64, "RPBE": -3.76}, "at_this_coverage": {"r²SCAN": {"J_m2": -0.73, "percent_of_the_clean_work": -13.5}}, "agreement": "The methods agree on the sign. In r²SCAN, PBEsol and RPBE it lowers the work of separation of the boundary. They span 0.19 eV, or 5% of the largest."}, "with_the_guest_left_where_that_cut_finds_it": {"form": "in place of Mo, 0.8 Å beyond the outermost plane of a face", "r²SCAN": {"site_without_the_guest": {"neighbours": "10 Mo at a mean 2.87 Å"}, "guest_off_that_site_A": 0.77, "guest_to_neighbours_A": {"Mo": [2.92, 2.92, 2.93, 2.93, 3.26, 3.26, 3.3, 3.3, 3.64, 3.64]}, "largest_move_of_the_host_A": 0.11, "guest_Bader_charge_e": -0.38, "change_in_work_function_eV": -0.1, "segregation_energy_eV": -3.92}, "change_in_work_of_separation_eV_per_guest": {"r²SCAN": -3.59, "PBEsol": -3.49, "RPBE": -3.45}, "at_this_coverage": {"r²SCAN": {"J_m2": -0.68, "percent_of_the_clean_work": -12.7}}, "agreement": "The methods agree on the sign. In r²SCAN, PBEsol and RPBE it lowers the work of this parting, which isn't the easiest. They span 0.14 eV, or 4% of the largest."}}, "structure": {"about": "The lowest form at the boundary, relaxed in r²SCAN, in Å, from the guest outwards. The boundary is normal to z.", "cell": [[7.718, 5.457, 0.0], [-7.718, 5.457, 0.0], [-1.294, -1.03, 29.101]], "atoms": "Bi 0.00 0.00 0.00; Mo -1.35 0.13 -2.41; Mo 2.65 -0.90 0.04; Mo -0.01 -2.81 0.05; Mo -1.34 -0.88 2.32; Mo 1.31 0.98 2.32; Mo 0.01 2.84 0.07; Mo -2.67 1.02 -0.03; Mo 1.32 1.07 -2.32; Mo 1.28 -1.71 -2.29; Mo 1.28 -1.77 2.26; Mo -2.60 -1.78 -0.03; Mo 2.56 1.89 0.03; Mo -1.30 1.87 2.24; Mo -1.31 -2.62 -2.34; Mo -1.31 2.87 -2.34; Mo 2.55 -3.60 0.04; Mo -1.30 -3.60 2.25; Mo 3.86 0.04 2.25; Mo -3.88 0.05 2.25; Mo -0.01 0.05 4.49; Mo 1.28 3.70 2.26; Mo 3.87 -0.74 -2.35; Mo 1.28 3.77 -2.28; Mo -3.87 -0.75 -2.35; Mo -0.01 -0.77 -4.55; Mo -3.86 1.99 -2.33; Mo 3.87 1.98 -2.35; Mo -0.01 1.97 -4.54; Mo 1.28 -4.43 -2.27; Mo -3.87 -2.68 2.24; Mo 3.85 -2.69 2.26; Mo 1.28 -4.52 2.27; Mo 2.56 0.14 -4.54; Mo -0.01 -2.69 4.48; Mo 5.13 0.98 -0.04; Mo -5.16 -0.86 0.03; Mo 2.57 -0.86 4.48; Mo -2.59 0.97 4.48; Mo -0.01 2.78 4.48; Mo -2.59 1.06 -4.55; Mo 5.14 -1.74 -0.02; Mo 0.00 -5.44 0.05; Mo -2.59 -1.77 4.47; Mo 2.57 1.88 4.48; Mo -2.59 -1.68 -4.56; Mo -0.01 -3.50 -4.54; Mo 2.55 -2.58 -4.52; Mo 2.56 2.87 -4.54; Mo 2.56 -3.57 4.47; Mo -0.01 4.69 -4.54; Mo 6.42 0.13 -2.32; Mo 6.41 -0.85 2.26; Mo -5.16 0.14 -4.54; Mo 5.13 0.96 4.47; Mo -5.15 -0.86 4.47; Mo -1.30 -0.86 6.70; Mo 1.28 0.97 6.70; Mo -1.30 0.13 -6.77; Mo 5.14 1.05 -4.55; Mo 1.28 1.05 -6.76; Mo -0.01 -5.41 4.47; Mo 5.14 -1.78 4.46; Mo 1.28 -1.76 6.70; Mo 5.13 -1.67 -4.54; Mo 1.27 -1.68 -6.75; Mo -1.30 1.87 6.70; Mo -1.30 -2.59 -6.77; Mo -1.30 2.86 -6.76; Mo -1.30 -3.59 6.70; Mo 3.85 0.05 6.70; Mo -3.87 0.05 6.70; Mo 1.28 3.69 6.70; Mo 3.85 -0.77 -6.76; Mo -3.87 -0.77 -6.76; Mo 1.28 3.78 -6.76; Mo 3.85 1.96 -6.76; Mo -3.87 1.96 -6.77; Mo 1.28 -4.41 -6.75; Mo 1.28 -4.49 6.70; Mo 3.85 -2.68 6.71; Mo -3.87 -2.67 6.72; Mo -0.01 0.06 8.91; Mo 0.00 -0.78 -8.99; Mo -0.01 1.95 -8.99; Mo -0.01 -2.67 8.91; Mo 6.42 -0.86 6.70; Mo 2.56 -0.86 8.92; Mo 6.42 0.13 -6.76; Mo -0.01 2.79 8.91; Mo -2.59 0.97 8.92; Mo 2.56 0.13 -8.99; Mo -2.58 1.05 -8.99; Mo -2.59 -1.76 8.92; Mo 2.57 1.87 8.92; Mo -2.58 -1.68 -8.99; Mo -0.01 -3.51 -8.99; Mo 2.56 -2.59 -8.99; Mo 2.56 2.86 -8.99; Mo 2.56 -3.59 8.92; Mo -0.01 4.68 -8.99; Mo 5.14 0.97 8.92; Mo -5.16 -0.85 8.93; Mo -5.16 0.13 -8.99; Mo 5.14 1.04 -8.99; Mo -0.01 -5.40 8.91; Mo 5.13 -1.76 8.92; Mo 5.14 -1.68 -8.99; Mo -1.29 -0.86 11.11; Mo 1.27 0.99 11.11; Mo -1.29 0.13 -11.21; Mo 1.27 -1.74 11.11; Mo 1.28 1.04 -11.22; Mo -1.29 1.87 11.11; Mo 1.28 -1.69 -11.22; Mo -1.29 -2.60 -11.21; Mo -1.29 2.86 -11.21; Mo -1.29 -3.58 11.11; Mo 1.27 3.72 11.11; Mo 3.85 0.05 11.18; Mo -3.87 0.05 11.18; Mo 3.85 -0.78 -11.21; Mo -3.87 -0.78 -11.21; Mo 1.28 3.77 -11.22; Mo 3.85 1.95 -11.21; Mo -3.87 1.95 -11.21; Mo 1.27 -4.47 11.11; Mo 3.85 -2.68 11.18; Mo 1.28 -4.42 -11.22; Mo -3.87 -2.68 11.18; Mo 6.43 -0.85 11.11; Mo 6.43 0.13 -11.21; Mo -0.01 0.02 13.41; Mo 0.00 -0.78 -13.44; Mo 0.00 1.95 -13.44; Mo -0.01 -2.71 13.41; Mo 2.57 0.13 -13.44; Mo -0.01 2.75 13.41; Mo -2.58 1.04 -13.42; Mo 2.57 0.92 13.47; Mo -2.59 -0.93 13.48; Mo -2.58 -1.69 -13.42; Mo 2.57 -1.80 13.47; Mo -2.59 1.80 13.48; Mo 0.00 -3.51 -13.44; Mo 2.57 -2.60 -13.44; Mo 2.57 2.85 -13.44; Mo -2.59 -3.65 13.48; Mo 0.00 4.68 -13.44; Mo -5.15 0.13 -13.44; Mo 5.14 1.04 -13.42; Mo 5.12 -0.92 13.48; Mo -5.15 0.92 13.47; Mo -0.01 -5.44 13.41; Mo 5.14 -1.69 -13.42; Mo -5.15 -1.80 13.47"}, "run_times": ["relaxations with the learned potential PET-MAD, which propose the guest's sites, 3 runs (128 to 156 atoms): 88 to 158 s each on 16 vCPUs (AMD EPYC).", "r²SCAN relaxation, 13 runs (128 to 156 atoms): 174 to 1,105 s each on 8 vCPUs (AMD EPYC, Intel Xeon).", "r²SCAN single point, with a search for lower electronic states, in the DFT code, 10 runs (128 to 156 atoms): 340 to 2,419 s each on 16 vCPUs (AMD EPYC, Intel Xeon).", "PBEsol stresses of the perfect crystal, for its lattice, in the DFT code (1 atoms): 5 s on 16 vCPUs (AMD EPYC).", "PBEsol single point, with a search for lower electronic states, in the DFT code, 3 runs (128 to 156 atoms): 144 to 401 s each on 16 vCPUs (AMD EPYC, Intel Xeon).", "RPBE stresses of the perfect crystal, for its lattice, in the DFT code (1 atoms): 4 s on 16 vCPUs (AMD EPYC).", "RPBE single point, with a search for lower electronic states, in the DFT code, 3 runs (128 to 156 atoms): 100 to 434 s each on 16 vCPUs (AMD EPYC).", "PBEsol single point, with a search for lower electronic states, in the DFT code, 2 runs (156 atoms): 25 to 29 s each on one H200.", "RPBE single point, with a search for lower electronic states, in the DFT code, 2 runs (156 atoms): 22 to 30 s each on one H200.", "r²SCAN relaxation (156 atoms): 14 s on one H200.", "r²SCAN relaxation, 3 runs (156 to 157 atoms): 310 to 724 s each on 16 vCPUs (Intel Xeon).", "r²SCAN single point, with a search for lower electronic states, in the DFT code (156 atoms): 82 s on one H200.", "r²SCAN single point, with a search for lower electronic states, in the DFT code, in which at least one calculation stopped for want of memory, 2 runs: 180 to 192 s each on 16 vCPUs (AMD EPYC).", "r²SCAN single point, with a search for lower electronic states, in the DFT code, 2 runs (156 to 157 atoms): 91 to 114 s each on one H100.", "PBEsol single point, with a search for lower electronic states, in the DFT code, 2 runs (156 to 157 atoms): 30 to 32 s each on one H100.", "RPBE single point, with a search for lower electronic states, in the DFT code, 2 runs (156 to 157 atoms): 32 to 35 s each on one H100."]}